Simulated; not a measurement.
{"formula": "Bi10O12(SeO4)3", "space_group": "C2", "property": "Raman spectrum", "method": {"name": "harmonic modes at Γ, from force constants, Born charges and Raman tensors by perturbation theory in r²SCAN, with Placzek's formula for a powder's areas at 532 nm and 300 K, off resonance", "program": "The DFT code, with our own scripts for the modes, their symmetries and their areas", "known_error": "In our tests on 40 insulators, half of 110 measured Raman lines were met within 1.4%, and nine in ten within 7%; the line of largest area was the one that is measured strongest in 8 of 10 crystals (whose spectra we took from memory), and no efficiency was set against a measured one."}, "notes": ["Strongest means of largest area. Widths aren't calculated, and a narrow line may stand taller.", "Only a few kinds of bond are examined in naming a mode's motion, so it may also stretch others.", "The vibrations are calculated without spin–orbit coupling, which can shift them with such heavy atoms.", "Stability away from Γ wasn't calculated.", "The remaining notes are on the crystal's structure and ground state.", "With spin–orbit coupling a gap in r²SCAN is usually too narrow, so it needn't be nearer the real one than the gap without."], "caution": "Some of these results are doubtful; see the notes after them.", "values": {"lines_allowed_by_symmetry": 108, "strongest_line_cm-1": 822, "strongest_line_percent_of_area": 12, "strongest_line_efficiency_1e-9_per_cm_per_sr": 250, "total_efficiency_1e-9_per_cm_per_sr": 2200, "lines": [{"frequency_cm-1": 31, "symmetry": "B", "area_percent_of_strongest": null, "kinetic_energy_and_motion": "O 65%, Bi 20%, Se 15%"}, {"frequency_cm-1": 40, "symmetry": "A", "area_percent_of_strongest": null, "kinetic_energy_and_motion": "O 57%, Bi 24%, Se 19%"}, {"frequency_cm-1": 43, "symmetry": "B", "area_percent_of_strongest": null, "kinetic_energy_and_motion": "Bi 89%"}, {"frequency_cm-1": 48, "symmetry": "B", "area_percent_of_strongest": null, "kinetic_energy_and_motion": "Bi 64%, O 26%"}, {"frequency_cm-1": 50, "symmetry": "A", "area_percent_of_strongest": 4, "kinetic_energy_and_motion": "Bi 71%, O 23%"}, {"frequency_cm-1": 53, "symmetry": "A", "area_percent_of_strongest": 6, "kinetic_energy_and_motion": "Bi 80%"}, {"frequency_cm-1": 54, "symmetry": "B", "area_percent_of_strongest": 1, "kinetic_energy_and_motion": "Bi 82%"}, {"frequency_cm-1": 58, "symmetry": "A", "area_percent_of_strongest": 9, "kinetic_energy_and_motion": "Bi 90%"}, {"frequency_cm-1": 62, "symmetry": "B", "area_percent_of_strongest": 9, "kinetic_energy_and_motion": "Bi 84%"}, {"frequency_cm-1": 67, "symmetry": "A", "area_percent_of_strongest": 6, "kinetic_energy_and_motion": "Bi 44%, O 36%, Se 20%"}, {"frequency_cm-1": 68, "symmetry": "A", "area_percent_of_strongest": 11, "kinetic_energy_and_motion": "Bi 90%"}, {"frequency_cm-1": 68, "symmetry": "B", "area_percent_of_strongest": 4, "kinetic_energy_and_motion": "Bi 40%, O 32%, Se 28%"}, {"frequency_cm-1": 71, "symmetry": "B", "area_percent_of_strongest": "<1", "kinetic_energy_and_motion": "Bi 85%"}, {"frequency_cm-1": 73, "symmetry": "A", "area_percent_of_strongest": 35, "kinetic_energy_and_motion": "Bi 77%, O 17%"}, {"frequency_cm-1": 79, "symmetry": "B", "area_percent_of_strongest": 4, "kinetic_energy_and_motion": "Bi 48%, O 40%"}, {"frequency_cm-1": 80, "symmetry": "B", "area_percent_of_strongest": 3, "kinetic_energy_and_motion": "Bi 51%, O 25%, Se 24%"}, {"frequency_cm-1": 81, "symmetry": "B", "area_percent_of_strongest": 1, "kinetic_energy_and_motion": "Bi 77%, O 16%"}, {"frequency_cm-1": 83, "symmetry": "A", "area_percent_of_strongest": 5, "kinetic_energy_and_motion": "Bi 73%, O 17%"}, {"frequency_cm-1": 86, "symmetry": "A", "area_percent_of_strongest": 7, "kinetic_energy_and_motion": "Bi 42%, O 38%, Se 20%"}, {"frequency_cm-1": 91, "symmetry": "B", "area_percent_of_strongest": 3, "kinetic_energy_and_motion": "Bi 69%, O 29%"}, {"frequency_cm-1": 91, "symmetry": "A", "area_percent_of_strongest": 5, "kinetic_energy_and_motion": "Bi 79%, O 16%"}, {"frequency_cm-1": 93, "symmetry": "B", "area_percent_of_strongest": 3, "kinetic_energy_and_motion": "O 49%, Bi 33%, Se 18%"}, {"frequency_cm-1": 96, "symmetry": "A", "area_percent_of_strongest": 6, "kinetic_energy_and_motion": "O 47%, Se 29%, Bi 24%; shifts SeO₄ groups"}, {"frequency_cm-1": 99, "symmetry": "A", "area_percent_of_strongest": 8, "kinetic_energy_and_motion": "Bi 76%, O 17%"}, {"frequency_cm-1": 100, "symmetry": "B", "area_percent_of_strongest": 5, "kinetic_energy_and_motion": "Bi 59%, O 25%, Se 16%"}, {"frequency_cm-1": 100, "symmetry": "A", "area_percent_of_strongest": 11, "kinetic_energy_and_motion": "Bi 50%, O 37%"}, {"frequency_cm-1": 104, "symmetry": "B", "area_percent_of_strongest": 7, "kinetic_energy_and_motion": "Bi 42%, O 34%, Se 24%"}, {"frequency_cm-1": 109, "symmetry": "B", "area_percent_of_strongest": 7, "kinetic_energy_and_motion": "Bi 82%, O 15%"}, {"frequency_cm-1": 113, "symmetry": "A", "area_percent_of_strongest": 7, "kinetic_energy_and_motion": "Bi 83%, O 15%"}, {"frequency_cm-1": 116, "symmetry": "B", "area_percent_of_strongest": 2, "kinetic_energy_and_motion": "O 64%, Se 19%, Bi 17%"}, {"frequency_cm-1": 123, "symmetry": "A", "area_percent_of_strongest": 8, "kinetic_energy_and_motion": "Bi 62%, O 25%"}, {"frequency_cm-1": 124, "symmetry": "B", "area_percent_of_strongest": 6, "kinetic_energy_and_motion": "O 62%, Bi 37%"}, {"frequency_cm-1": 128, "symmetry": "A", "area_percent_of_strongest": 14, "kinetic_energy_and_motion": "Bi 50%, O 37%"}, {"frequency_cm-1": 131, "symmetry": "B", "area_percent_of_strongest": 2, "kinetic_energy_and_motion": "O 45%, Bi 37%, Se 18%"}, {"frequency_cm-1": 131, "symmetry": "A", "area_percent_of_strongest": 4, "kinetic_energy_and_motion": "O 71%, Se 16%; turns SeO₄ groups"}, {"frequency_cm-1": 136, "symmetry": "B", "area_percent_of_strongest": 6, "kinetic_energy_and_motion": "O 64%, Bi 25%"}, {"frequency_cm-1": 138, "symmetry": "A", "area_percent_of_strongest": 13, "kinetic_energy_and_motion": "O 58%, Bi 37%"}, {"frequency_cm-1": 140, "symmetry": "B", "area_percent_of_strongest": 6, "kinetic_energy_and_motion": "Bi 55%, O 37%"}, {"frequency_cm-1": 144, "symmetry": "A", "area_percent_of_strongest": 10, "kinetic_energy_and_motion": "Bi 74%, O 22%"}, {"frequency_cm-1": 144, "symmetry": "B", "area_percent_of_strongest": 5, "kinetic_energy_and_motion": "Bi 68%, O 29%"}, {"frequency_cm-1": 154, "symmetry": "A", "area_percent_of_strongest": 10, "kinetic_energy_and_motion": "Bi 73%, O 26%"}, {"frequency_cm-1": 156, "symmetry": "A", "area_percent_of_strongest": 9, "kinetic_energy_and_motion": "Bi 92%"}, {"frequency_cm-1": 157, "symmetry": "B", "area_percent_of_strongest": 5, "kinetic_energy_and_motion": "O 61%, Bi 34%"}, {"frequency_cm-1": 162, "symmetry": "B", "area_percent_of_strongest": 2, "kinetic_energy_and_motion": "O 64%, Bi 28%"}, {"frequency_cm-1": 165, "symmetry": "A", "area_percent_of_strongest": 10, "kinetic_energy_and_motion": "O 90%; turns SeO₄ groups"}, {"frequency_cm-1": 177, "symmetry": "B", "area_percent_of_strongest": 2, "kinetic_energy_and_motion": "O 80%, Bi 19%"}, {"frequency_cm-1": 184, "symmetry": "A", "area_percent_of_strongest": 10, "kinetic_energy_and_motion": "O 85%"}, {"frequency_cm-1": 204, "symmetry": "A", "area_percent_of_strongest": 5, "kinetic_energy_and_motion": "O 70%, Bi 29%"}, {"frequency_cm-1": 210, "symmetry": "B", "area_percent_of_strongest": 2, "kinetic_energy_and_motion": "O 83%, Bi 16%; stretches Bi–O"}, {"frequency_cm-1": 225, "symmetry": "A", "area_percent_of_strongest": 27, "kinetic_energy_and_motion": "O 84%, Bi 16%"}, {"frequency_cm-1": 229, "symmetry": "B", "area_percent_of_strongest": 4, "kinetic_energy_and_motion": "O 79%, Bi 20%"}, {"frequency_cm-1": 236, "symmetry": "B", "area_percent_of_strongest": "<1", "kinetic_energy_and_motion": "O 85%; stretches Bi–O"}, {"frequency_cm-1": 251, "symmetry": "B", "area_percent_of_strongest": 4, "kinetic_energy_and_motion": "O 91%"}, {"frequency_cm-1": 258, "symmetry": "A", "area_percent_of_strongest": 16, "kinetic_energy_and_motion": "O 89%; stretches Bi–O"}, {"frequency_cm-1": 270, "symmetry": "B", "area_percent_of_strongest": 5, "kinetic_energy_and_motion": "O 93%; stretches Bi–O"}, {"frequency_cm-1": 272, "symmetry": "A", "area_percent_of_strongest": 6, "kinetic_energy_and_motion": "O 93%; stretches Bi–O"}, {"frequency_cm-1": 281, "symmetry": "A", "area_percent_of_strongest": 11, "kinetic_energy_and_motion": "O 88%"}, {"frequency_cm-1": 285, "symmetry": "B", "area_percent_of_strongest": 6, "kinetic_energy_and_motion": "O 96%"}, {"frequency_cm-1": 305, "symmetry": "A", "area_percent_of_strongest": 18, "kinetic_energy_and_motion": "O 98%; bends SeO₄ groups"}, {"frequency_cm-1": 313, "symmetry": "B", "area_percent_of_strongest": 3, "kinetic_energy_and_motion": "O 97%; bends SeO₄ groups"}, {"frequency_cm-1": 319, "symmetry": "A", "area_percent_of_strongest": 4, "kinetic_energy_and_motion": "O 98%; bends SeO₄ groups"}, {"frequency_cm-1": 329, "symmetry": "B", "area_percent_of_strongest": 1, "kinetic_energy_and_motion": "O 95%; stretches Bi–O"}, {"frequency_cm-1": 330, "symmetry": "A", "area_percent_of_strongest": 3, "kinetic_energy_and_motion": "O 98%; bends SeO₄ groups"}, {"frequency_cm-1": 334, "symmetry": "B", "area_percent_of_strongest": 3, "kinetic_energy_and_motion": "O 96%; bends SeO₄ groups"}, {"frequency_cm-1": 346, "symmetry": "A", "area_percent_of_strongest": 5, "kinetic_energy_and_motion": "O 95%; bends SeO₄ groups"}, {"frequency_cm-1": 362, "symmetry": "B", "area_percent_of_strongest": 2, "kinetic_energy_and_motion": "O 91%; stretches Bi–O"}, {"frequency_cm-1": 365, "symmetry": "A", "area_percent_of_strongest": 20, "kinetic_energy_and_motion": "O 95%; stretches Bi–O"}, {"frequency_cm-1": 369, "symmetry": "A", "area_percent_of_strongest": 2, "kinetic_energy_and_motion": "O 96%; stretches Bi–O"}, {"frequency_cm-1": 374, "symmetry": "B", "area_percent_of_strongest": 4, "kinetic_energy_and_motion": "O 85%; stretches Bi–O"}, {"frequency_cm-1": 382, "symmetry": "B", "area_percent_of_strongest": 4, "kinetic_energy_and_motion": "O 88%; stretches Bi–O"}, {"frequency_cm-1": 383, "symmetry": "A", "area_percent_of_strongest": 3, "kinetic_energy_and_motion": "O 82%, Se 17%; bends SeO₄ groups"}, {"frequency_cm-1": 384, "symmetry": "A", "area_percent_of_strongest": 2, "kinetic_energy_and_motion": "O 84%; stretches Bi–O"}, {"frequency_cm-1": 390, "symmetry": "B", "area_percent_of_strongest": 3, "kinetic_energy_and_motion": "O 80%, Se 20%; bends SeO₄ groups"}, {"frequency_cm-1": 393, "symmetry": "A", "area_percent_of_strongest": 3, "kinetic_energy_and_motion": "O 89%; stretches Bi–O"}, {"frequency_cm-1": 394, "symmetry": "B", "area_percent_of_strongest": 3, "kinetic_energy_and_motion": "O 90%; stretches Bi–O"}, {"frequency_cm-1": 398, "symmetry": "A", "area_percent_of_strongest": 3, "kinetic_energy_and_motion": "O 88%; stretches Bi–O"}, {"frequency_cm-1": 400, "symmetry": "B", "area_percent_of_strongest": 2, "kinetic_energy_and_motion": "O 79%, Se 21%; bends SeO₄ groups"}, {"frequency_cm-1": 401, "symmetry": "B", "area_percent_of_strongest": 3, "kinetic_energy_and_motion": "O 82%, Se 18%; bends SeO₄ groups"}, {"frequency_cm-1": 402, "symmetry": "A", "area_percent_of_strongest": 10, "kinetic_energy_and_motion": "O 84%, Se 16%; bends SeO₄ groups"}, {"frequency_cm-1": 410, "symmetry": "B", "area_percent_of_strongest": 18, "kinetic_energy_and_motion": "O 81%, Se 18%; bends SeO₄ groups"}, {"frequency_cm-1": 412, "symmetry": "A", "area_percent_of_strongest": 2, "kinetic_energy_and_motion": "O 88%; bends SeO₄ groups"}, {"frequency_cm-1": 427, "symmetry": "A", "area_percent_of_strongest": 6, "kinetic_energy_and_motion": "O 98%; stretches Bi–O"}, {"frequency_cm-1": 436, "symmetry": "B", "area_percent_of_strongest": 3, "kinetic_energy_and_motion": "O 99%; stretches Bi–O"}, {"frequency_cm-1": 438, "symmetry": "A", "area_percent_of_strongest": 10, "kinetic_energy_and_motion": "O 97%; stretches Bi–O"}, {"frequency_cm-1": 441, "symmetry": "B", "area_percent_of_strongest": 3, "kinetic_energy_and_motion": "O 98%; stretches Bi–O"}, {"frequency_cm-1": 458, "symmetry": "B", "area_percent_of_strongest": 2, "kinetic_energy_and_motion": "O 97%; stretches Bi–O"}, {"frequency_cm-1": 480, "symmetry": "A", "area_percent_of_strongest": 2, "kinetic_energy_and_motion": "O 98%; stretches Bi–O"}, {"frequency_cm-1": 506, "symmetry": "B", "area_percent_of_strongest": "<1", "kinetic_energy_and_motion": "O 97%; stretches Bi–O"}, {"frequency_cm-1": 515, "symmetry": "A", "area_percent_of_strongest": 4, "kinetic_energy_and_motion": "O 97%; stretches Bi–O"}, {"frequency_cm-1": 520, "symmetry": "B", "area_percent_of_strongest": 1, "kinetic_energy_and_motion": "O 98%; stretches Bi–O"}, {"frequency_cm-1": 525, "symmetry": "A", "area_percent_of_strongest": "<1", "kinetic_energy_and_motion": "O 97%; stretches Bi–O"}, {"frequency_cm-1": 545, "symmetry": "A", "area_percent_of_strongest": 4, "kinetic_energy_and_motion": "O 98%; stretches Bi–O"}, {"frequency_cm-1": 553, "symmetry": "B", "area_percent_of_strongest": "<1", "kinetic_energy_and_motion": "O 98%; stretches Bi–O"}, {"frequency_cm-1": 573, "symmetry": "B", "area_percent_of_strongest": 1, "kinetic_energy_and_motion": "O 98%; stretches Bi–O"}, {"frequency_cm-1": 620, "symmetry": "B", "area_percent_of_strongest": 2, "kinetic_energy_and_motion": "O 97%; stretches Bi–O"}, {"frequency_cm-1": 630, "symmetry": "A", "area_percent_of_strongest": 17, "kinetic_energy_and_motion": "O 97%; stretches Bi–O"}, {"frequency_cm-1": 789, "symmetry": "B", "area_percent_of_strongest": 7, "kinetic_energy_and_motion": "O 81%, Se 19%; stretches Se–O antisymmetrically"}, {"frequency_cm-1": 792, "symmetry": "A", "area_percent_of_strongest": 12, "kinetic_energy_and_motion": "O 81%, Se 19%; stretches Se–O antisymmetrically"}, {"frequency_cm-1": 814, "symmetry": "B", "area_percent_of_strongest": 21, "kinetic_energy_and_motion": "O 81%, Se 19%; stretches Se–O antisymmetrically"}, {"frequency_cm-1": 822, "symmetry": "B", "area_percent_of_strongest": 40, "kinetic_energy_and_motion": "O 97%; stretches Se–O"}, {"frequency_cm-1": 822, "symmetry": "A", "area_percent_of_strongest": 100, "kinetic_energy_and_motion": "O 97%; stretches Se–O"}, {"frequency_cm-1": 832, "symmetry": "A", "area_percent_of_strongest": 10, "kinetic_energy_and_motion": "O 83%, Se 17%; stretches Se–O antisymmetrically"}, {"frequency_cm-1": 833, "symmetry": "A", "area_percent_of_strongest": 35, "kinetic_energy_and_motion": "O 84%, Se 16%; stretches Se–O antisymmetrically"}, {"frequency_cm-1": 843, "symmetry": "A", "area_percent_of_strongest": 45, "kinetic_energy_and_motion": "O 92%; stretches Se–O"}, {"frequency_cm-1": 844, "symmetry": "B", "area_percent_of_strongest": 5, "kinetic_energy_and_motion": "O 78%, Se 22%; stretches Se–O antisymmetrically"}, {"frequency_cm-1": 847, "symmetry": "B", "area_percent_of_strongest": 7, "kinetic_energy_and_motion": "O 79%, Se 20%; stretches Se–O antisymmetrically"}, {"frequency_cm-1": 851, "symmetry": "A", "area_percent_of_strongest": 6, "kinetic_energy_and_motion": "O 78%, Se 22%; stretches Se–O antisymmetrically"}, {"frequency_cm-1": 865, "symmetry": "B", "area_percent_of_strongest": "<1", "kinetic_energy_and_motion": "O 78%, Se 22%; stretches Se–O antisymmetrically"}], "optical_modes_by_where_symmetry_allows_them": {"Raman and infrared": "53A + 55B"}, "mean_electronic_permittivity": 4.75}, "structure": {"cell": {"a": 23.791, "b": 5.706, "c": 8.502, "beta": 97}, "sites": [["Bi", "4c", 0.0347, 0, 0.3156], ["Bi", "4c", 0.077, 0.4985, 0.5877], ["Bi", "4c", 0.1463, 0.4959, 0.2398], ["Bi", "4c", 0.1933, 0.9236, 0.5443], ["Bi", "4c", 0.2412, 0.4961, 0.8152], ["Se", "2a", 0, 0.4875, 0], ["Se", "4c", 0.1304, 0.9728, 0.9177], ["O", "2b", 0, 0.2064, 0.5], ["O", "2b", 0, 0.7231, 0.5], ["O", "4c", 0.0201, 0.3278, 0.8553], ["O", "4c", 0.0526, 0.6543, 0.079], ["O", "4c", 0.0798, 0.9031, 0.7759], ["O", "4c", 0.1007, 0.274, 0.3942], ["O", "4c", 0.1077, 0.7578, 0.4154], ["O", "4c", 0.1127, 0.0972, 0.0794], ["O", "4c", 0.1686, 0.7366, 0.9735], ["O", "4c", 0.1739, 0.1518, 0.8371], ["O", "4c", 0.1771, 0.5726, 0.6336], ["O", "4c", 0.2207, 0.7593, 0.3395], ["O", "4c", 0.2235, 0.2758, 0.3129]], "relaxed_in": "r²SCAN", "starting_structure": "a guess, made by putting other elements into another crystal's structure, and relaxing or resizing it with learned potentials"}, "ground_state": {"method": "r²SCAN", "program": "dft", "energy_above_hull_meV_per_atom": 0, "magnetic_order": "none"}, "notes_on_the_results": {"notes": ["Its lines under 50 cm⁻¹ aren't counted among the strongest, in the shares or in the efficiencies. They lie close to the laser's own line, and their areas go nearly as the inverse square of an unsure frequency. As calculated, and in percent of the strongest line above 50 cm⁻¹, those areas are 2 at 31, 46 at 40, 8 at 43 and 3 at 48 cm⁻¹.", "A spectrum might not resolve the strongest and the line at 822.2 cm⁻¹. As one line, they would have an efficiency of 356 × 10⁻⁹ per cm and steradian, but only vibrations that symmetry makes equal count as one line here.", "In the vibration at 822 cm⁻¹, with the largest move of an atom taken as 0.1 Å, the first-order changes of length include −0.03 to +0.11 Å for Se–O (1.65 to 1.66 Å long).", "For the three strongest lines above 50 cm⁻¹, the sites with at least 15% of the kinetic energy are: O8 (36%), O5 (28%) and O10 (24%) in the A line at 822 cm⁻¹; O4 (66%) in the A line at 843 cm⁻¹; O10 (46%) and O8 (19%) in the B line at 822 cm⁻¹. An element's sites are numbered in the structure's order.", "Polar modes are given at their transverse frequencies, with only the Raman area that is scattered within about 15 cm⁻¹ of those. Their longitudinal and oblique waves scatter at other frequencies, up to 904 cm⁻¹, and are left out of the lines, the total and the shares.", "The remaining notes are on the crystal's structure and ground state.", "The ground state's band edges weren't searched for again with spin–orbit coupling, so its gap with that may be too wide.", "Without spin–orbit coupling, a wide gap in r²SCAN of an oxide of Bi is typically within about 10% of the measured edge of absorption."]}, "run_times": {"this_property": ["r²SCAN DFPT Γ-point phonons, permittivity and Born charges with their ground state (37 atoms, 25 k-points, further k-points of its own for the field's response): 4.6 min on 16 vCPUs (AMD EPYC).", "r²SCAN DFPT Γ-point phonons with their ground state (37 atoms, 80 k-points): 14 min on 16 vCPUs (AMD EPYC).", "r²SCAN DFPT Raman tensors and χ⁽²⁾ with their ground state (37 atoms, 6 k-points, 36-point k-mesh for the density and further k-points of its own for the field's response): 8.5 min on 16 vCPUs (Intel Xeon).", "Together these used 7.3 vCPU-hours."]}}